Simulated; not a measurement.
{"formula": "Ti4RuS8", "space_group": "C2/m", "property": "plasma frequency and Fermi velocity", "method": {"name": "r²SCAN", "program": "The DFT code and BoltzTraP2 26.3.1", "known_error": "In our tests on 28 metals, its plasma frequencies missed the measured ones by 13% in the median and were mostly too high, most of all in the magnets Fe and FeSn, at 1.7 and 2.6 times the measured."}, "notes": ["BoltzTraP2 interpolated the bands from 282 irreducible k-points. The sums over the Fermi surface are at 300 K, without spin–orbit coupling. The plasma frequency is Drude's, unscreened. All electrons are taken to have one mean free path λ, which isn't calculated. Correlations that make electrons heavier are left out."], "structure": {"cell": {"a": 11.332, "b": 6.842, "c": 8.113, "beta": 133.47}, "sites": [["Ti", "4g", 0, 0.263, 0], ["Ti", "4i", 0.262, 0, 0.5078], ["Ru", "2c", 0, 0, 0.5], ["S", "4i", 0.0316, 0, 0.825], ["S", "4i", 0.4532, 0, 0.1663], ["S", "8j", 0.2054, 0.244, 0.6678]], "relaxed_in": "r²SCAN", "starting_structure": "a guess, made by putting other elements into another crystal's structure, and relaxing or resizing it with learned potentials"}, "values": {"plasma_frequency_eV": 2.17, "rms_fermi_velocity_1e5_m_per_s": 2.8, "resistivity_times_mean_free_path_1e-16_ohm_m2": 30.8, "lowest_plasma_frequency_eV": 1.47, "highest_plasma_frequency_eV": 2.67, "resistivity_times_mean_free_path_along_best_axis_1e-16_ohm_m2": 21.2, "resistivity_times_mean_free_path_along_worst_axis_1e-16_ohm_m2": 63.9}, "ground_state": {"method": "r²SCAN", "program": "dft", "energy_above_hull_meV_per_atom": 0, "magnetic_order": "none"}, "notes_on_the_results": {"notes": ["The plasma frequency is 2.67 eV at 11° from the normal to the ab plane, 2.22 along b and 1.47 at 11° from a, with a root mean square of 2.17. On their own k-mesh, these sums have 0.40 states per eV and atom at the Fermi level.", "The resistivity times λ is 21.2 × 10⁻¹⁶ Ω m² at 9° from the normal to the ab plane, 28.8 along b and 63.9 at 9° from a, with a harmonic mean of 30.8."]}, "run_times": {"this_property": ["r²SCAN single point with band energies, 3 runs (13 atoms, 192 k-points): from 12 s (bands at 100 k-points) to 27 s (bands at 320 k-points) on 16 vCPUs (AMD EPYC), summing to 54 s.", "BoltzTraP2, band interpolation and Boltzmann transport, 2 runs (13 atoms, 5 bands): 3 s (100 irreducible k-points) and 4 s (282 irreducible k-points) on 4 vCPUs (AMD EPYC).", "Together these used 15 vCPU-minutes."]}}